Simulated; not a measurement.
{"title": "Electromigration barriers: the divacancy in Rh", "crystal": {"formula": "Rh", "structure": "fcc", "space group": "Fm-3m (225)", "r²SCAN conventional cell's edges in Å, and its angles": [3.801, 3.801, 3.801, 90.0, 90.0, 90.0]}, "method": "Plane-wave PAW DFT in our DFT code, in a periodic cell of 108 sites, at the perfect crystal's lattice at 0 K, with no spin–orbit coupling or zero-point energy. The learned potential PET-MAD proposed the starting structures, and gives none of the values. Structures and vibrations are r²SCAN's, without spin, with 0.25 eV of Gaussian smearing and k-points about 0.19 Å⁻¹ apart. Energies are single points on an interpolated mesh that is three times as fine, extrapolated from 0.15 eV of smearing to none, each with a search for lower electronic and magnetic states at 0.39 Å⁻¹. PBEsol and RPBE take those structures, scaled to their own volumes of the crystal. The smooth cutoff's middle is 450 eV in r²SCAN and 360 eV in the others. Each energy is corrected to zero pressure, by r²SCAN's stress and bulk modulus. The vibrations of form 2 and form 3 were run separately, in 14 minutes on an H100, and aren't among its listed runs.", "lab_check": "This method missed its lab check. The main method differed from the measured values of 12 energies of vacancies' formation and migration by 12% on average; 5 elements' activation energies of self-diffusion by 3% on average; 5 elements' diffusion coefficients at high temperatures by a factor of 6.9 on average (all too low); 7 tracers' activation energies in compounds by 27% on average (5 too high); and 4 tracers' diffusion coefficients in compounds by a factor of 110 on average (all too low). Those are in Al, Co, Cu, Mo, MoSi2, Ni2Si, Ni3Al, NiAl, TiAl and W, and we found no firm value for Ru, Rh or Ir. Only the compounds' tracers were outside our limits. Compounds were taken as exactly stoichiometric, though a slight excess of one element can move their energies by more than these misses.", "our_tests": "In r²SCAN, in five or six crystals of high symmetry, cells of over twice the size moved 24 single defects' formation energies by 2% on average (0.13 eV at most), and 10 vacancies' barriers by 2% (0.08 eV). One of those cells' 9 searches for an interstitial missed its lowest form, by 0.2 eV. Denser k-points moved such energies by under 1% on average, and prefactors by up to threefold. A second search, on another potential, repeated 20 of 20 defects' barriers, and VASP's single points differed on 13 by under 1% on average (0.04 eV at most). A search can still miss a lower form or route. ", "about": "As this defect travels it carries 2 Rh atoms the other way. A migration barrier is the highest saddle of the lowest route found on which the defect advances without end, over the lowest form that has the same atoms, which needn't lie on that route. How much it carries depends on its number too, so the activation energy adds its formation energy, with atoms taken from or given to the bulk. Rates are from classical harmonic transition-state theory, with the forms in equilibrium with each other, and are poor for barriers under about 0.15 eV. All methods use r²SCAN's vibrations of all the free atoms, in which any mode under 1.0 THz counts as that, but for a saddle's unstable one. Diffusion is that of a walk on the listed hops. A hop with no prefactor of its own takes that of r²SCAN's limiting one, and a form with no vibrations of its own takes the entropy of r²SCAN's lowest. The walk's count of parallel paths can be threefold off. The temperatures stand for a working chip, an accelerated test and the hottest step in making its wiring, at zero pressure. The current's force isn't calculated here. Lengths are in Å, volumes in Å³, charges in e and moments in μB. Bader charges are rough, and are left out where the program found their basins unstable.", "search": {"about": "The potential tried hops of near atoms into an empty site, and of two in a chain where one alone fell back. The defect had to stay within about 5 Å across, with at most three further misplaced atoms or empty sites. It sought no saddle over 7 eV. r²SCAN screened the likely hops by single points, and refined the lowest routes by climbing-image elastic bands.", "on the potential": {"forms": 4, "elastic bands": 17}, "in r²SCAN": {"single points": 7, "relaxations": 4, "elastic bands": 1}}, "formation energy of its lowest form, eV": {"r²SCAN": 3.57, "PBEsol": 4.06, "RPBE": 3.32, "spread": "0.74 eV, or 20% of their mean size"}, "binding energy of form 1 against its parts far apart (2 × Rh vacancy), in eV, positive if bound": {"r²SCAN": 0.04, "PBEsol": 0.04, "RPBE": 0.04}, "supercell": [[0.0, 11.4019, 0.0], [0.0, 0.0, 11.4019], [11.4019, 0.0, 0.0]], "perfect crystal, in r²SCAN": {"Rh": {"mean Bader volume": 13.7}}, "forms, with energies over each method's lowest": [{"form": 1, "energy, eV": {"r²SCAN": 0.0, "PBEsol": 0.0, "RPBE": 0.0}, "in r²SCAN": {"parts": [{"part": "Rh vacancy", "neighbours": {"Rh": "2 at 2.63, 10 at 2.65"}, "neighbours in the perfect cell": {"Rh": "12 at 2.69"}}, {"part": "Rh vacancy", "neighbours": {"Rh": "2 at 2.63, 10 at 2.65"}, "neighbours in the perfect cell": {"Rh": "12 at 2.69"}}], "the parts' distances from each other": [4.65], "structure": {"elements, in order": "Rh106", "positions": [[9.468, 1.9003, 0.0335], [9.4769, 0.0116, 1.8756], [3.8193, -0.0007, 0.0001], [5.7319, 1.8747, -0.0004], [7.6258, 3.789, 0.0247], [9.5011, 5.6748, 0.0269], [5.7441, 0.0109, 1.8681], [7.6347, 1.9003, 1.8668], [7.6029, 0.0038, 3.7819], [9.5019, 1.926, 3.7694], [9.501, 0.0067, 5.695], [-0.0186, 0.0039, 0.0016], [1.8963, 1.9005, 0.0013], [3.8064, 3.7938, 0.0005], [5.7049, 5.7003, 0.0012], [7.6026, 7.6154, 0.0012], [9.4748, 9.5275, 0.0005], [1.8944, 0.0066, 1.8998], [3.8047, 1.9, 1.899], [5.7195, 3.7967, 1.8986], [7.6279, 5.6749, 1.8997], [9.5004, 7.5868, 1.8989], [3.8088, -0.0005, 3.7942], [5.7065, 1.9002, 3.7951], [7.6331, 3.7897, 3.7576], [9.5029, 5.6714, 3.7724], [5.7045, 0.0025, 5.6989], [7.6024, 1.9004, 5.6969], [9.5014, 3.8013, 5.6823], [7.6014, -0.0007, 7.6199], [9.5002, 1.9002, 7.6053], [9.4695, 0.011, 9.5447], [-0.043, 3.7896, 0.032], [1.8939, 5.6978, 0.0011], [3.8061, 7.6088, -0.0009], [5.7289, 9.5307, -0.0013], [-0.0311, 1.9258, 1.9006], [1.8817, 3.8013, 1.9001], [3.7988, 5.6989, 1.9004], [5.7088, 7.5985, 1.8974], [7.6018, 9.5274, 1.8735], [-0.0085, 0.0029, 3.7922], [1.8964, 1.9024, 3.8003], [3.8027, 3.7981, 3.7971], [5.7037, 5.6992, 3.7992], [7.6042, 7.6038, 3.7925], [9.5004, 9.502, 3.7966], [1.8979, 0.0021, 5.6985], [3.7999, 1.9003, 5.7016], [5.7074, 3.801, 5.6928], [7.6025, 5.6978, 5.6945], [9.5025, 7.5935, 5.6954], [3.8077, -0.0024, 7.6082], [5.7011, 1.8982, 7.6052], [7.6016, 3.7939, 7.6071], [9.5017, 5.6988, 7.5995], [5.7297, 0.0014, 9.5303], [7.6008, 1.8748, 9.5326], [9.4999, 3.7967, 9.5202], [-0.008, 7.6039, 0.0029], [1.9021, 9.5036, -0.0002], [-0.0278, 5.6717, 1.9016], [1.8948, 7.5937, 1.9012], [3.8071, 9.5047, 1.899], [-0.0287, 3.7991, 3.7718], [1.8967, 5.6998, 3.7997], [3.8032, 7.6048, 3.7985], [5.7024, 9.5033, 3.7977], [-0.0003, 1.9024, 5.6969], [1.8933, 3.8029, 5.6939], [3.8001, 5.7018, 5.7019], [5.703, 7.5976, 5.6983], [7.6011, 9.5034, 5.7027], [-0.0066, -0.0003, 7.6095], [1.901, 1.9003, 7.6004], [3.8029, 3.7985, 7.6036], [5.6987, 5.7024, 7.5992], [7.6004, 7.6086, 7.6068], [9.5003, 9.5046, 7.6077], [1.8984, 0.0026, 9.505], [3.8046, 1.8982, 9.5017], [5.7093, 3.7977, 9.5101], [7.6024, 5.7003, 9.5056], [9.4987, 7.5985, 9.5096], [-0.0041, 9.5021, 1.8991], [-0.0043, 7.5991, 3.7963], [1.9024, 9.5, 3.8028], [-0.0009, 5.6997, 5.6971], [1.8975, 7.5977, 5.6983], [3.7996, 9.5006, 5.7014], [-0.0036, 3.798, 7.6033], [1.9013, 5.7017, 7.6008], [3.8033, 7.6047, 7.604], [5.702, 9.5025, 7.6049], [-0.0055, 1.9003, 9.507], [1.8921, 3.8009, 9.508], [3.7984, 5.7023, 9.4995], [5.7052, 7.6033, 9.5058], [7.6, 9.5309, 9.5296], [0.0021, 9.5001, 5.7031], [-0.0021, 7.6047, 7.6038], [1.9007, 9.5007, 7.6003], [-0.0014, 5.6991, 9.5044], [1.8976, 7.5977, 9.5036], [3.8044, 9.5026, 9.5025], [-0.0029, 9.5034, 9.503]]}}}, {"form": 2, "energy, eV": {"r²SCAN": 0.03, "PBEsol": 0.04, "RPBE": 0.03}, "in r²SCAN": {"parts": ["Rh vacancy", "Rh vacancy"], "the parts' distances from each other": [5.37], "its vibrations' entropy over form 1's, with thermal expansion, in k": 0.3, "its share of these defects at 300 °C": 0.26}}, {"form": 3, "energy, eV": {"r²SCAN": 0.12, "PBEsol": 0.08, "RPBE": 0.07}, "in r²SCAN": {"parts": ["Rh vacancy", "Rh vacancy"], "the parts' distances from each other": [2.69], "its vibrations' entropy over form 1's, with thermal expansion, in k": 0.1, "its share of these defects at 300 °C": 0.03}}, {"form": 4, "energy, eV": {"r²SCAN": 0.18, "PBEsol": 0.17, "RPBE": 0.16}, "in r²SCAN": {"parts": ["Rh vacancy", "Rh vacancy"], "the parts' distances from each other": [3.8]}}], "hops, with energies likewise": [{"hop": 1, "from form": 3, "to form": 3, "moves": ["Rh goes 2.61 Å along about ⟨101⟩, from Rh's site to Rh's site"], "saddle, eV": {"r²SCAN": 0.94, "PBEsol": 1.0, "RPBE": 0.87}, "r²SCAN Vineyard prefactor from form 1, THz": 14.0}], "directions": {"in any direction": {"the hops in one period of r²SCAN's route, each in some orientation and sense": [1, 1], "limiting hop": {"r²SCAN": 1, "PBEsol": 1, "RPBE": 1}, "migration barrier, eV": {"r²SCAN": 0.94, "PBEsol": 1.0, "RPBE": 0.87, "spread": "0.13 eV, or 14% of their mean size"}, "form 1 isn't on this route, whose barrier from its own lowest form is, in eV": {"r²SCAN": 0.82, "PBEsol": 0.92, "RPBE": 0.8}, "activation energy, with its formation, eV": {"r²SCAN": 4.51, "PBEsol": 5.06, "RPBE": 4.2, "spread": "0.86 eV, or 19% of their mean size"}, "r²SCAN migration volume": 0.1, "rates": {"r²SCAN unstable mode, i THz": 1.5, "r²SCAN Vineyard prefactor from form 1, in the fixed cell, THz": 14.0, "prefactor with thermal expansion, as used, THz": 15.0, "log10 of the passages over one such saddle each way, per second, over the number of defects in the lowest form": {"100 °C": {"r²SCAN": 0.5, "PBEsol": -0.3, "RPBE": 1.4, "spread": 1.7}, "300 °C": {"r²SCAN": 4.9, "PBEsol": 4.4, "RPBE": 5.5, "spread": 1.1}, "400 °C": {"r²SCAN": 6.1, "PBEsol": 5.7, "RPBE": 6.6, "spread": 0.9}}}, "log10 of the defect's own diffusion coefficient at 300 °C, in cm²/s": {"r²SCAN": -11.2, "PBEsol": -11.7, "RPBE": -10.6}, "limiting saddle, in r²SCAN": {"moving atoms": [{"element": "Rh", "off the straight line": 0.61, "neighbours": {"Rh": "1 at 2.40, 2 at 2.55, 1 at 2.70, 2 at 2.84"}, "Bader charge": 0.09, "Bader volume": 17.9}], "structure": {"elements, in order": "Rh106", "positions": [[9.0575, 0.4384, 0.8109], [3.8131, -0.0009, 0.0052], [5.7252, 1.8824, 0.0007], [7.6132, 3.7704, 0.0007], [9.4965, 5.6825, 0.0052], [5.7276, -0.0023, 1.882], [7.5525, 1.943, 1.9232], [9.4979, 3.768, 1.882], [7.6197, -0.0021, 3.7746], [9.4977, 1.8759, 3.7746], [9.4973, -0.0017, 5.6973], [0.0319, -0.0172, -0.0049], [1.8831, 1.8969, 0.0019], [3.8025, 3.7879, 0.0061], [5.7077, 5.6931, 0.0061], [7.5987, 7.6126, 0.0019], [9.5128, 9.4636, -0.0048], [1.885, -0.0069, 1.9094], [3.7957, 1.8962, 1.9067], [5.692, 3.8036, 1.909], [7.5994, 5.6999, 1.9067], [9.5025, 7.6105, 1.9094], [3.8063, -0.0016, 3.7994], [5.6938, 1.9059, 3.8106], [7.5897, 3.8018, 3.8105], [9.4972, 5.6893, 3.7994], [5.7118, -0.0022, 5.6978], [7.601, 1.8946, 5.7068], [9.4977, 3.7838, 5.6978], [7.6038, -0.0041, 7.6345], [9.4997, 1.8918, 7.6344], [9.4768, 0.0188, 9.5826], [-0.0308, 3.771, 0.0003], [1.9014, 5.6902, 0.0053], [3.8054, 7.5942, 0.0053], [5.7246, 9.5264, 0.0003], [-0.1088, 1.8401, 1.8499], [1.8738, 3.7807, 1.8999], [3.7875, 5.7081, 1.9054], [5.7149, 7.6218, 1.8999], [7.6555, 9.6045, 1.8499], [-0.0294, -0.0097, 3.7843], [1.8782, 1.8919, 3.7944], [3.7904, 3.801, 3.8068], [5.6946, 5.7052, 3.8068], [7.6037, 7.6174, 3.7944], [9.5053, 9.525, 3.7843], [1.9005, -0.0037, 5.702], [3.7921, 1.9, 5.7145], [5.6945, 3.8011, 5.7115], [7.5956, 5.7035, 5.7145], [9.4993, 7.5951, 5.702], [3.8073, -0.0041, 7.5966], [5.7092, 1.8938, 7.6228], [7.6018, 3.7863, 7.6228], [9.4997, 5.6883, 7.5966], [5.7252, -0.0061, 9.5367], [7.6263, 1.8692, 9.5777], [9.5017, 3.7704, 9.5367], [-0.0012, 7.5971, 0.0016], [1.8985, 9.4968, 0.0016], [-0.0045, 5.6888, 1.9045], [1.8909, 7.6046, 1.9053], [3.8068, 9.5001, 1.9045], [-0.0084, 3.7829, 3.792], [1.8968, 5.692, 3.8021], [3.8035, 7.5988, 3.8022], [5.7127, 9.504, 3.792], [-0.006, 1.893, 5.701], [1.8958, 3.7932, 5.7021], [3.7963, 5.6993, 5.7053], [5.7024, 7.5997, 5.7021], [7.6026, 9.5016, 5.701], [-0.0132, -0.005, 7.6216], [1.8886, 1.8971, 7.6122], [3.7995, 3.797, 7.607], [5.6986, 5.6961, 7.607], [7.5985, 7.607, 7.6123], [9.5006, 9.5088, 7.6216], [1.9011, -0.0074, 9.4985], [3.8032, 1.8936, 9.5052], [5.7039, 3.7917, 9.5086], [7.6021, 5.6924, 9.5052], [9.503, 7.5945, 9.4985], [-0.0208, 9.5164, 1.9142], [-0.003, 7.5996, 3.8066], [1.896, 9.4986, 3.8066], [0.0034, 5.6922, 5.7021], [1.8983, 7.5973, 5.7013], [3.8034, 9.4921, 5.7022], [-0.0054, 3.7947, 7.6098], [1.8984, 5.6919, 7.6052], [3.8037, 7.5972, 7.6052], [5.7009, 9.501, 7.6098], [-0.0211, 1.9035, 9.5277], [1.8949, 3.7967, 9.508], [3.7977, 5.6979, 9.5039], [5.6989, 7.6007, 9.508], [7.5921, 9.5167, 9.5277], [-0.0018, 9.4974, 5.7022], [0.0014, 7.5896, 7.5983], [1.906, 9.4942, 7.5983], [-0.0016, 5.6873, 9.5038], [1.9057, 7.5898, 9.501], [3.8083, 9.4971, 9.5038], [0.0144, 9.4812, 9.4877]]}}}}, "for reference, copper's vacancy, calculated alike": {"migration barrier, eV": {"r²SCAN": 0.81, "PBEsol": 0.82, "RPBE": 0.69}, "activation energy, with its formation, eV": {"r²SCAN": 1.96, "PBEsol": 2.07, "RPBE": 1.68}}, "run_times": ["r²SCAN relaxation of the crystal, and its stresses in each functional, in our DFT code (1 atoms): 19 s on 16 vCPUs (AMD EPYC).", "r²SCAN relaxation in our DFT code (108 atoms): 18 s on 16 vCPUs (AMD EPYC).", "r²SCAN single point, with a search for lower electronic states, in our DFT code, 6 runs (106 to 108 atoms): 24 to 31 s each on one H200.", "PBEsol single point, with a search for lower electronic states, in our DFT code, 6 runs (106 to 108 atoms): 13 to 21 s each on one H200.", "RPBE single point, with a search for lower electronic states, in our DFT code, 6 runs (106 to 108 atoms): 15 to 19 s each on one H200.", "r²SCAN vibrations in our DFT code, 4 runs (106 to 108 atoms): 14 to 972 s each on one H200.", "search for forms and paths on a learned potential (106 atoms): 186 s on 16 vCPUs (AMD EPYC).", "r²SCAN single points on proposed structures in our DFT code, 2 runs (106 atoms): 76 to 300 s each on 16 vCPUs (AMD EPYC).", "r²SCAN relaxation in our DFT code, 4 runs (106 atoms): 12 to 15 s each on one H200.", "r²SCAN climbing-image elastic band in our DFT code (106 atoms): 40 s on one H200."]}